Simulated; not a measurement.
{"property": "how strain changes a point defect's energies", "host": "crystalline InGaZnO4 with Ga and Zn ordered", "formula": "InGaZnO4", "defect": "a vacancy of Ga", "symbol": "v_Ga", "method": "Plane-wave PAW DFT, in a supercell of 168 sites with one k-point away from Γ, Gaussian smearing of 0.01 eV and no symmetry, at 0 K and without vibrations, dispersion or spin–orbit coupling. Each charge starts from its own lowest site, structure and spin, which a search of many sites, rebonded shapes and random moves had found in r²SCAN and HSE06, without strain and with an older build. HSE06 relaxed the atoms to 0.005 eV/Å without strain, and to 0.01 at each strain of the series. DD-r²SCAN and r²SCAN each moved the atoms again, without strain. Each method has its own lattice and elastic constants, and its cutoff's middle is 510 eV in HSE06, 570 eV in DD-r²SCAN and 570 eV in r²SCAN. DD-r²SCAN is a dielectric-dependent global hybrid on r²SCAN, whose 24.7% of exact exchange is the inverse of r²SCAN's optical permittivity. Each relaxed cell was searched for lower electronic states, with an open shell's net spin held. A strained one starts from the unstrained structure and magnetic order, so another form may come lower under strain. Dipoles come from the stress less the perfect supercell's, averaged over the defect's own symmetry. Charged formation energies have Kumagai and Oba's correction, with r²SCAN's static permittivity and its slope in the strain. Their dipoles take the band edge's own slope, in place of the program's estimated offset.", "known_error": "Against measurements, and as a share of their mean size, HSE06 missed the volumes of 12 dopants in Si, Ge, GaAs and diamond by 20% on average, the pressure shifts of 16 levels in Si, Ge, GaAs and InP by 19%, and the traceless dipoles of 6 defects in Si and diamond by 26%, with every clear sign right. Most of those levels' shifts are largely the band's own. No other host was checked, and so no oxide or nitride.", "definitions": "Strain and stress are positive in tension. The conventional cell's a lies along x and its b in the plane of x and y, and tensors are listed as xx, yy, zz, yz, xz and xy. The elastic dipole is minus the formation energy's slope in the strain, with the atoms' chemical potentials fixed. The relaxation volume is that energy's slope in the pressure, where 1 Å³ is 6.24 meV/GPa. It's the crystal's change of volume at a fixed number of sites. An atom's listed neighbours are only its nearest, and may leave out bonds that are over about a tenth longer. So these volumes and the series leave out the new site that a vacancy's atom may take elsewhere, which its formation volume and enthalpy would include. A charged defect's values depend on where its electrons go, and have the Fermi level tied to the valence band's top unless they name the conduction band. Where a strain splits either edge, dipoles and slopes take its mean, while the series takes the highest valence state and the lowest conduction one. Under biaxial strain the crystal is a film on the named plane with a free face, and under uniaxial stress a bar along the named direction with free sides, both by linear elasticity. The values hold only for the printed form and its copies under the host's symmetry. Any form on an unlike site or along an unlike bond wasn't strained, though it can lie close in energy and have slopes of the other sign.", "notes": ["At the charge 0: The search had doubts of its own about this state, such as a rearranged host or a poor fit to a point charge.", "All the methods share a supercell and k-point that needn't have the host's symmetry. Where an unpaired electron has nearly equal orbitals to choose from, that can pick one or turn the dipole.", "In HSE06 the correction for the charge's images gives +3 Å³ of the relaxation volume of the charge -3, which is less sure for that."], "host_crystal": {"space_group": "P2/m", "a_b_c_Å": {"HSE06": [5.751, 3.292, 8.862], "DD-r²SCAN": [5.718, 3.272, 8.774], "r²SCAN": [5.758, 3.296, 8.828]}, "β_in_HSE06_degrees": 103.1, "volume_per_atom_Å3": {"HSE06": 11.67, "DD-r²SCAN": 11.42, "r²SCAN": 11.65}, "bulk_modulus_GPa": {"HSE06": 171, "DD-r²SCAN": 189, "r²SCAN": 176}, "elastic_constants_in_HSE06_GPa": {"C11": 278, "C12": 146, "C13": 133, "C15": 8, "C22": 283, "C23": 132, "C25": -10, "C33": 206, "C35": 2, "C44": 73, "C46": -11, "C55": 71, "C66": 66}, "band_gap_eV": {"HSE06": 3.03, "DD-r²SCAN": 4.2, "r²SCAN": 1.79}, "gap_under_pressure_meV_per_GPa": {"HSE06": 23.1, "DD-r²SCAN": 23.0, "r²SCAN": 19.7}, "dipole_to_add_per_unit_charge_for_the_conduction_band_in_HSE06_eV": [6.1, 8.3, 1.0, 0.0, 0.0, 0.0]}, "states": [{"charge": 0, "net_spin_μB": 1, "structure_in_HSE06": {"point_group_within_0.04_Å": "1", "in_words": "One O lies between the sites, with 1 O at 1.31 Å. A site of Ga, which in the perfect crystal has 5 neighbours at a mean 1.95 Å, is empty, with 1 O at 1.65 Å, 2 O at 2.16 to 2.20 Å and 1 O at 2.49 Å from its middle. A site of O, which in the perfect crystal has 4 neighbours at a mean 2.15 Å, is empty, with 3 In at 2.38 to 2.40 Å from its middle. The host's other largest moves are O by 0.54 Å, O by 0.33 Å and O by 0.32 Å. The largest moments, in μB, are 0.50 on O and 0.40 on O.", "nearest_atoms_Å": ["O -0.53 0.04 0.14", "O -1.38 -0.03 -0.85", "O 1.31 -1.88 -1.37", "O 1.33 1.87 -1.40", "In -1.81 -0.04 2.11", "In 1.28 1.75 2.14", "In 1.28 -1.80 2.16", "O 0.19 -0.02 -3.54"]}, "Bader_charges_and_volumes_in_HSE06": "O -0.35 e and 13.7 Å³; the perfect host's Ga +1.99 e and 8.0 Å³; the perfect host's In +1.98 e and 11.6 Å³; the perfect host's O -1.33 e and 13.1 Å³; the perfect host's Zn +1.35 e and 9.8 Å³", "elastic_dipole_eV": {"HSE06": [10.0, 9.8, 3.9, -0.9, -0.3, 0.1], "DD-r²SCAN": [9.8, 9.0, 2.0, -1.1, -0.6, 0.0], "r²SCAN": [7.4, 7.1, 0.7, -0.9, -0.7, 0.0]}, "relaxation_volume_Å3": {"HSE06": 6.4, "DD-r²SCAN": 4.9, "r²SCAN": 3.8}, "slopes_of_the_formation_energy": {"meV_per_%_of_biaxial_strain": {"(0 0 1)": {"HSE06": -147, "DD-r²SCAN": -163, "r²SCAN": -137}}, "meV_per_%_of_strain_under_uniaxial_stress": {"[1 0 0]": {"HSE06": -52, "DD-r²SCAN": -59, "r²SCAN": -48}}}}, {"charge": -3, "net_spin_μB": 0, "structure_in_HSE06": {"point_group_within_0.1_Å": "m", "in_words": "A site of Ga, which in the perfect crystal has 5 neighbours at a mean 1.95 Å, is empty, with 4 O at 2.12 to 2.23 Å and 1 O at 2.73 Å from its middle. The host's other largest moves are O by 0.55 Å, In by 0.41 Å, O by 0.38 Å and O by 0.36 Å.", "nearest_atoms_Å": ["O 0.01 0.00 2.12", "O -2.09 -0.01 -0.53", "O 1.06 1.90 -0.39", "O 1.06 -1.92 -0.41", "O -0.06 -0.01 -2.73", "In 0.02 -0.01 -5.15"]}, "elastic_dipole_eV": {"HSE06": [9.6, 16.4, -0.2, 0.0, 1.8, 0.0], "DD-r²SCAN": [9.3, 16.1, -1.5, 0.0, 2.1, 0.0], "r²SCAN": [6.9, 13.0, -3.8, 0.0, 2.5, 0.0]}, "relaxation_volume_Å3": {"HSE06": 5.7, "DD-r²SCAN": 4.8, "r²SCAN": 3.2}, "relaxation_volume_with_the_Fermi_level_at_the_conduction_band_Å3": {"HSE06": -5.4, "DD-r²SCAN": -6.2, "r²SCAN": -6.3}, "slopes_of_the_formation_energy": {"meV_per_%_of_biaxial_strain": {"(0 0 1)": {"HSE06": -263, "DD-r²SCAN": -275, "r²SCAN": -248}}, "meV_per_%_of_strain_under_uniaxial_stress": {"[1 0 0]": {"HSE06": -44, "DD-r²SCAN": -41, "r²SCAN": -36}}}}], "levels": [{"transition": "(0/-3)", "above_the_valence_band_eV": {"HSE06": 1.68, "DD-r²SCAN": 2.15, "r²SCAN": 0.66}, "growth_of_its_distance_from_the_valence_band_meV_per_GPa": {"HSE06": -1, "DD-r²SCAN": 0, "r²SCAN": -1}, "growth_of_its_distance_from_the_conduction_band_meV_per_GPa": {"HSE06": 24, "DD-r²SCAN": 23, "r²SCAN": 21}}], "agreement_of_the_methods": "Each of the defect's volumes and slopes has 3 methods. Of the 8 that aren't close to zero, they agree on every sign, and their range is a median 17% of the largest size.", "series_in_HSE06": {"hydrostatic_pressure": {"volume_change_%": [-1.5, 0.0, 1.5], "pressure_GPa": [2.68, 0.0, -2.45], "band_gap_eV": [3.092, 3.032, 2.974], "charge_0": {"change_in_formation_energy_meV": [83, 0, -120], "mean_distance_from_an_empty_site_of_Ga_to_its_neighbours_less_any_that_has_left_its_site_Å": [2.082, 2.127, 2.173]}, "charge_-3": {"change_in_formation_energy_meV": [66, 0, -101], "mean_distance_from_an_empty_site_of_Ga_to_its_neighbours_Å": [2.248, 2.289, 2.331]}, "(0/-3)_above_the_valence_band_eV": [1.671, 1.677, 1.683]}, "biaxial_strain_on_(0 0 1)": {"strain_%": [-2.0, -1.0, 0.0, 1.0, 2.0], "stress_GPa": [-5.47, -2.64, 0.0, 2.47, 4.77], "volume_change_per_unit_strain": 0.71, "band_gap_eV": [3.303, 3.166, 3.032, 2.904, 2.783], "rise_of_the_valence_top_beyond_its_mean_slope_meV": [0, 0, 0, -1, -5], "charge_0": {"change_in_formation_energy_meV": [249, 134, 0, -172, -385], "mean_distance_from_an_empty_site_of_Ga_to_its_neighbours_less_any_that_has_left_its_site_Å": [2.092, 2.108, 2.127, 2.148, 2.176]}, "charge_-3": {"change_in_formation_energy_meV": [482, 258, 0, -292, -607], "mean_distance_from_an_empty_site_of_Ga_to_its_neighbours_Å": [2.264, 2.277, 2.289, 2.301, 2.313]}, "(0/-3)_above_the_valence_band_eV": [1.755, 1.718, 1.677, 1.637, 1.603]}, "uniaxial_stress_along_[1 0 0]": {"strain_%": [-1.0, 0.0, 1.0], "stress_GPa": [-1.73, 0.0, 1.7], "volume_change_per_unit_strain": 0.24, "band_gap_eV": [3.063, 3.032, 3.002], "charge_0": {"change_in_formation_energy_meV": [48, 0, -59], "mean_distance_from_an_empty_site_of_Ga_to_its_neighbours_less_any_that_has_left_its_site_Å": [2.117, 2.127, 2.136]}, "charge_-3": {"change_in_formation_energy_meV": [45, 0, -55], "mean_distance_from_an_empty_site_of_Ga_to_its_neighbours_Å": [2.287, 2.289, 2.291]}, "(0/-3)_above_the_valence_band_eV": [1.676, 1.677, 1.678]}}, "run_times": ["HSE06 relaxation and search for lower states of the perfect supercell, in the DFT code (168 atoms): 39 s on one H100.", "HSE06 relaxation and search for lower states, in the DFT code, 2 runs (167 atoms): 35 to 63 s each on one H200.", "HSE06 relaxations and searches for lower states under strain of the perfect supercell, in the DFT code, 3 runs (168 atoms): 62 to 110 s each on one H200.", "HSE06 relaxations and searches for lower states under strain, in the DFT code, 2 runs (167 atoms): 197 to 390 s each on one H200.", "DD-r²SCAN relaxation and search for lower states of the perfect supercell, in the DFT code (168 atoms): 48 s on one H200.", "DD-r²SCAN relaxation and search for lower states, in the DFT code, 2 runs (167 atoms): 55 to 96 s each on one H200.", "r²SCAN relaxation and search for lower states of the perfect supercell, in the DFT code (168 atoms): 88 s on 16 vCPUs (AMD EPYC).", "r²SCAN relaxation and search for lower states, in the DFT code, 2 runs (167 atoms): 99 to 317 s each on 16 vCPUs (AMD EPYC)."]}